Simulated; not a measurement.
{"series": "Ordered monolayers: R = 11-hydroxyundecyl; bare α-Al₂O₃(0001); 5.11 molecules per nm²", "what_changes": "the head", "about": "These values are gathered from the members' own records, and the series may have further members that aren't given here. A pair of members is compared in the methods that have both. The methods disagree on it if two put it in opposite orders, each by more than any stated margin, and it's otherwise too close to tell if one is within that margin. Signs are counted likewise. A percentage is null where the mean size is within the margin. Agreement between methods doesn't show that they're right.", "quantities": [{"quantity": "the energy of the equation, per molecule, in eV", "methods_and_checks": ["Plane-wave PAW DFT in VASP 6.6.1, at 0 K with no vibrations. rev-vdW-DF2 relaxed the structures, and r²SCAN+rVV10, optB88-vdW and BEEF-vdW are single points on those. These calculations missed our marks against measured monolayers, as their changes of work function are off by 69 to 87%, mostly too negative, and their energies are unchecked. A second, harder search of 55 random layers found a packing over 0.1 eV lower for 3 of them, by up to 0.3 eV (16%). It moved their changes of work function, which depend strongly on the packing, by about 0.14 eV (12%) on average, and by up to 1.6 eV."], "members": [{"member": "R–COOH → RCOO* + H*", "rev-vdW-DF2": -3.07, "r²SCAN+rVV10": -3.22, "optB88-vdW": -3.61, "BEEF-vdW": -2.58}, {"member": "R–PO(OH)₂ → RPO₃H* + H*", "note": "Protons moved as it relaxed. In each cell the molecules have given 2 to the face, where by the equation they give 1. The values are of the relaxed structure. One of the face's Al has moved by 1.9 Å under the layer, and the values include that change of the face.", "rev-vdW-DF2": -4.27, "r²SCAN+rVV10": -4.64, "optB88-vdW": -4.87, "BEEF-vdW": -3.41}, {"member": "R–SH → RS* + H*", "rev-vdW-DF2": -2.34, "r²SCAN+rVV10": -2.4, "optB88-vdW": -2.8, "BEEF-vdW": -1.88}], "agreement": {"margin": 0.1, "all methods": {"on_each_member's_sign": {"agree": 3, "disagree": 0}, "on_each_pair's_order": {"agree": 3, "disagree": 0}}, "r²SCAN+rVV10 against rev-vdW-DF2": {"on_each_member's_sign": {"agree": 3, "disagree": 0}, "on_each_pair's_order": {"agree": 3, "disagree": 0}, "mean_difference": -0.193, "mean_absolute_difference_as_percent_of_the_mean_size": 6.0, "mean_absolute_difference_in_changes_between_members_as_percent_of_their_mean_size": 16.1}, "optB88-vdW against rev-vdW-DF2": {"on_each_member's_sign": {"agree": 3, "disagree": 0}, "on_each_pair's_order": {"agree": 3, "disagree": 0}, "mean_difference": -0.533, "mean_absolute_difference_as_percent_of_the_mean_size": 16.5, "mean_absolute_difference_in_changes_between_members_as_percent_of_their_mean_size": 7.3}, "BEEF-vdW against rev-vdW-DF2": {"on_each_member's_sign": {"agree": 3, "disagree": 0}, "on_each_pair's_order": {"agree": 3, "disagree": 0}, "mean_difference": 0.603, "mean_absolute_difference_as_percent_of_the_mean_size": 18.7, "mean_absolute_difference_in_changes_between_members_as_percent_of_their_mean_size": 20.7}}}, {"quantity": "the change of work function, in eV", "methods_and_checks": ["Plane-wave PAW DFT in VASP 6.6.1, at 0 K with no vibrations. rev-vdW-DF2 relaxed the structures, and r²SCAN+rVV10, optB88-vdW and BEEF-vdW are single points on those. These calculations missed our marks against measured monolayers, as their changes of work function are off by 69 to 87%, mostly too negative, and their energies are unchecked. A second, harder search of 55 random layers found a packing over 0.1 eV lower for 3 of them, by up to 0.3 eV (16%). It moved their changes of work function, which depend strongly on the packing, by about 0.14 eV (12%) on average, and by up to 1.6 eV."], "members": [{"member": "R–COOH → RCOO* + H*", "rev-vdW-DF2": 0.14, "r²SCAN+rVV10": 0.21, "optB88-vdW": 0.16, "BEEF-vdW": 0.27}, {"member": "R–PO(OH)₂ → RPO₃H* + H*", "note": "Protons moved as it relaxed. In each cell the molecules have given 2 to the face, where by the equation they give 1. The values are of the relaxed structure. One of the face's Al has moved by 1.9 Å under the layer, and the values include that change of the face.", "rev-vdW-DF2": -0.89, "r²SCAN+rVV10": -0.77, "optB88-vdW": -0.87, "BEEF-vdW": -0.72}, {"member": "R–SH → RS* + H*", "rev-vdW-DF2": 0.88, "r²SCAN+rVV10": 1.01, "optB88-vdW": 0.92, "BEEF-vdW": 1.04}], "agreement": {"margin": 0.3, "all methods": {"on_each_member's_sign": {"agree": 2, "disagree": 0, "too_close_to_tell": 1}, "on_each_pair's_order": {"agree": 3, "disagree": 0}}, "r²SCAN+rVV10 against rev-vdW-DF2": {"on_each_member's_sign": {"agree": 2, "disagree": 0, "too_close_to_tell": 1}, "on_each_pair's_order": {"agree": 3, "disagree": 0}, "mean_difference": 0.107, "mean_absolute_difference_as_percent_of_the_mean_size": 16.8, "mean_absolute_difference_in_changes_between_members_as_percent_of_their_mean_size": 3.4}, "optB88-vdW against rev-vdW-DF2": {"on_each_member's_sign": {"agree": 2, "disagree": 0, "too_close_to_tell": 1}, "on_each_pair's_order": {"agree": 3, "disagree": 0}, "mean_difference": 0.0267, "mean_absolute_difference_as_percent_of_the_mean_size": 4.2, "mean_absolute_difference_in_changes_between_members_as_percent_of_their_mean_size": 1.1}, "BEEF-vdW against rev-vdW-DF2": {"on_each_member's_sign": {"agree": 2, "disagree": 0, "too_close_to_tell": 1}, "on_each_pair's_order": {"agree": 3, "disagree": 0}, "mean_difference": 0.153, "mean_absolute_difference_as_percent_of_the_mean_size": 24.1, "mean_absolute_difference_in_changes_between_members_as_percent_of_their_mean_size": 2.3}}}]}